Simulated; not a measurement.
{"formula": "HfMoAs4", "space_group": "Cm", "property": "plasma frequency and Fermi velocity", "method": {"name": "r²SCAN", "program": "The DFT code and BoltzTraP2 26.3.1", "known_error": "In our tests on 28 metals, its plasma frequencies missed the measured ones by 13% in the median and were mostly too high, most of all in the magnets Fe and FeSn, at 1.7 and 2.6 times the measured."}, "caution": "Some of these results are doubtful; see the notes after them.", "values": {"plasma_frequency_eV": null, "rms_fermi_velocity_1e5_m_per_s": null, "resistivity_times_mean_free_path_1e-16_ohm_m2": null}, "structure": {"cell": {"a": 9.368, "b": 3.405, "c": 7.903, "beta": 119.11}, "sites": [["Hf", "2a", 0, 0, 0], ["Mo", "2a", 0.3138, 0, 0.3946], ["As", "2a", 0.0083, 0, 0.6559], ["As", "2a", 0.2894, 0, 0.7102], ["As", "2a", 0.5651, 0, 0.3084], ["As", "2a", 0.7617, 0, 0.11]], "relaxed_in": "r²SCAN", "starting_structure": "a guess, made by putting other elements into another crystal's structure, and relaxing or resizing it with learned potentials"}, "ground_state": {"method": "r²SCAN", "program": "dft", "energy_above_hull_meV_per_atom": 33, "magnetic_order": "none"}, "notes_on_the_results": {"notes": ["The sums over the Fermi surface are at 300 K, without spin–orbit coupling. The plasma frequency is Drude's, unscreened. All electrons are taken to have one mean free path λ, which isn't calculated. Correlations that make electrons heavier are left out. The figures below failed a check, so they are only a guide, and aren't given as values.", "The plasma frequency is 0.44 eV at 10° from the normal to the ab plane, 0.34 along b and 0.17 at 10° from a, with a root mean square of 0.34. The root-mean-square velocity is 2.77 × 10⁵ m/s. On their own k-mesh, these sums have 0.010 states per eV and atom at the Fermi level.", "The resistivity times λ is 898 × 10⁻¹⁶ Ω m² at 11° from the normal to the ab plane, 1300 along b and 3700 at 11° from a, with a harmonic mean of 1400. A product of over 999 isn't given as a value, since it is only rough, and the k-mesh's noise can make it far too low.", "A plasma frequency under 0.2 eV may be mostly the k-mesh's noise.", "These figures fail our check of the slopes at some points, where the interpolated ones are about 7% too shallow.", "The remaining notes are on the crystal's structure and ground state.", "The ground state's bands, in r²SCAN, touch or overlap only slightly, and that functional can close a real gap."]}, "run_times": {"this_property": ["r²SCAN single point with band energies (6 atoms, 240 k-points, bands at 221 k-points): 58 s on 4 vCPUs (AMD EPYC).", "r²SCAN single point with band energies, 12 runs (6 atoms, 240 k-points): from 11 s (bands at 320 k-points) to 46 s (bands at 2,753 k-points) on 16 vCPUs (AMD EPYC), summing to 5.7 min.", "BoltzTraP2, band interpolation and Boltzmann transport, 3 runs (6 atoms): from 3 s (2 bands, 221 irreducible k-points) to 7 s (3 bands, 1,411 irreducible k-points) on 4 vCPUs (AMD EPYC), summing to 13 s.", "BoltzTraP2, band interpolation and Boltzmann transport, 2 runs (6 atoms, 3 bands): 32 s (3,935 irreducible k-points) and 5.7 min (11,012 irreducible k-points) on 32 vCPUs (AMD EPYC).", "Together these used 4.9 vCPU-hours."]}}